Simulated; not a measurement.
{"series": "Substitutional Os at the ⟨100⟩ edge dislocation in bcc elements", "what_changes": "the host", "about": "These values are gathered from the members' own records, and the series may have further members that aren't given here. A pair of members is compared in the methods that have both. The methods disagree on it if two put it in opposite orders, each by more than any stated margin, and it's otherwise too close to tell if one is within that margin. Signs are counted likewise. A percentage is null where the mean size is within the margin. Agreement between methods doesn't show that they're right.", "quantities": [{"quantity": "the binding energy at the best place found, in eV (positive for attraction)", "methods_and_checks": ["Plane-wave PAW DFT, on periodic arrays of dislocations 1 to 4 nm apart. PBEsol relaxed the structures, or RPBE those of Fe, Co and Ni, and the other methods are single points. This kind of calculation narrowly missed its check against measurements. r²SCAN gave 9 of 13 bindings within a factor of 1.5 (median error 18%), while H in Al, N in Fe, O in Ta and Ag in Al were 36 to 70% too weak. Differences between like cases had 13 of 16 signs right, but a median error of 53%, where 50% was allowed. That covers only the hosts Al, Fe, Ni, Cu, Ag, Ta and W."], "members": [{"member": "Mo", "PBEsol": 1.05, "r²SCAN": 1.13, "RPBE": 1.04}, {"member": "Ta", "PBEsol": 0.56, "r²SCAN": 0.62, "RPBE": 0.63}, {"member": "W", "PBEsol": 1.49, "r²SCAN": 1.59, "RPBE": 1.48}], "agreement": {"margin": 0.03, "all methods": {"on_each_member's_sign": {"agree": 3, "disagree": 0}, "on_each_pair's_order": {"agree": 3, "disagree": 0}}, "r²SCAN against PBEsol": {"on_each_member's_sign": {"agree": 3, "disagree": 0}, "on_each_pair's_order": {"agree": 3, "disagree": 0}, "mean_difference": 0.08, "mean_absolute_difference_as_percent_of_the_mean_size": 7.7, "mean_absolute_difference_in_changes_between_members_as_percent_of_their_mean_size": 4.3}, "RPBE against PBEsol": {"on_each_member's_sign": {"agree": 3, "disagree": 0}, "on_each_pair's_order": {"agree": 3, "disagree": 0}, "mean_difference": 0.0167, "mean_absolute_difference_as_percent_of_the_mean_size": 2.9, "mean_absolute_difference_in_changes_between_members_as_percent_of_their_mean_size": 8.6}}}]}